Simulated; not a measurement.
{"formula": "Y4Si7", "space_group": "C2/m", "property": "plasma frequency and Fermi velocity", "method": {"name": "r²SCAN", "program": "The DFT code and BoltzTraP2 26.3.1", "known_error": "In our tests on 28 metals, its plasma frequencies missed the measured ones by 13% in the median and were mostly too high, most of all in the magnets Fe and FeSn, at 1.7 and 2.6 times the measured."}, "notes": ["BoltzTraP2 interpolated the bands from 2658 irreducible k-points. The sums over the Fermi surface are at 300 K, without spin–orbit coupling. The plasma frequency is Drude's, unscreened. All electrons are taken to have one mean free path λ, which isn't calculated. Correlations that make electrons heavier are left out."], "caution": "The crystal's structure or ground state is in some doubt; see the notes after the results.", "values": {"plasma_frequency_eV": 3.07, "rms_fermi_velocity_1e5_m_per_s": 4.0, "resistivity_times_mean_free_path_1e-16_ohm_m2": 22.8, "lowest_plasma_frequency_eV": 2.43, "highest_plasma_frequency_eV": 3.42, "resistivity_times_mean_free_path_along_best_axis_1e-16_ohm_m2": 19.1, "resistivity_times_mean_free_path_along_worst_axis_1e-16_ohm_m2": 34.2}, "structure": {"cell": {"a": 8.174, "b": 7.944, "c": 13.617, "beta": 91.26}, "sites": [["Y", "4i", 0.1273, 0, 0.1279], ["Y", "4i", 0.3727, 0, 0.8734], ["Y", "8j", 0.1342, 0.2533, 0.372], ["Si", "4i", 0.1157, 0, 0.6814], ["Si", "4i", 0.3614, 0, 0.4652], ["Si", "4i", 0.3831, 0, 0.2933], ["Si", "8j", 0.1212, 0.2389, 0.7875], ["Si", "8j", 0.1236, 0.2511, 0.9588]], "relaxed_in": "r²SCAN", "starting_structure": "a guess, made by putting other elements into another crystal's structure, and relaxing or resizing it with learned potentials"}, "ground_state": {"method": "r²SCAN", "program": "dft", "energy_above_hull_meV_per_atom": 68, "magnetic_order": "none"}, "notes_on_the_results": {"notes": ["The plasma frequency is 3.42 eV along b, 3.26 at 4° from the normal to the bc plane and 2.43 at 4° from c, with a root mean square of 3.07. On their own k-mesh, these sums have 0.45 states per eV and atom at the Fermi level.", "The resistivity times λ is 19.1 × 10⁻¹⁶ Ω m² along b, 20.1 at 5° from the normal to the bc plane and 34.2 at 5° from c, with a harmonic mean of 22.8.", "The remaining notes are on the crystal's structure and ground state.", "Learned potentials relaxed some other structures of this formula and put them higher, and DFT didn't calculate them, so one may still be lower."]}, "run_times": {"this_property": ["r²SCAN single point with band energies, 10 runs (22 atoms, 100 k-points): from 18 s (bands at 53 k-points) to 91 s (bands at 1,329 k-points) on 16 vCPUs (AMD EPYC), summing to 8.4 min.", "BoltzTraP2, band interpolation and Boltzmann transport, 5 runs (22 atoms, 8 bands): from 2 s (53 irreducible k-points) to 30 s (2,658 irreducible k-points) on 4 vCPUs (Intel Xeon), summing to 44 s.", "Together these used 2.3 vCPU-hours."]}}